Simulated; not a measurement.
{"material": "I-42d CdSiAs₂(110) on Pnma LaScO₃(100)", "family": "junctions of semiconductors and insulators", "design": {"substrate": "LaScO3", "film": "CdSiAs2", "fit": 1}, "method": "One abrupt interface between two stoichiometric slabs in vacuum, at 0 K, with the film strained to the substrate. Indices are on the axes of each space group's standard setting. Each crystal was relaxed beforehand in r²SCAN+rVV10 in VASP. The learned potential PET-MAD ranked its faces and endings, and with D3 chose the arrangement, and but for magnetic metals and some other magnets set the film's thinning and inner displacements and each slab's far face, which DFT holds as they are. r²SCAN+rVV10 in our DFT code (PAW, 480 eV, dipole correction) relaxed up to 6 Å on each side of the interface, and the same atoms of each slab alone, for up to three pairs of endings. The values are those of the pair with the highest work of separation less the cost of its two cuts, which is the potential's less what the bare slabs gain in DFT. Band edges are those of the unstrained bulk crystals in HSE06, plus any spin–orbit shift from r²SCAN in VASP, lined up by the atoms' potentials in each slab's middle, and followed to the interface along any field there.", "check_against_measurements": {"summary": "The valence offsets were compared with published measurements on 103 pairs, whatever face was measured, and the conduction offsets on 40, many of them derived from measured gaps. They were 0.91 and 0.93 eV off (root mean square). Half of the valence offsets were within 0.38 eV, but 19 missed by over 1 eV, and the worst by 3.9 eV. Sorted afterwards, those with a face that is said to be made neutral by a partly filled plane, or with a warning of a field, did no better than predicting no change, and those with a gap of over 6 eV were about 1.2 eV off. The work and the dipole are unchecked. About a fifth of the library was added after this comparison: most of its magnets, ordered alloys and semimetals, every crystal of over 24 atoms, and those with Pr, Nd or a noble gas.", "properties": {"valence offset": {"bar": "missed, with a mean error in a change of 0.92 eV, against a bar of 0.35 and 1.76 for predicting no change", "least_change_taken_as_resolved": "0.95 eV"}, "conduction offset": {"bar": "missed, with a mean error in a change of 0.70 eV, against a bar of 0.35 and 1.42 for predicting no change", "least_change_taken_as_resolved": "0.95 eV"}}}, "known_limit": "Our DFT code often warns that a k-mesh, which is shifted off Γ, lacks the crystal's symmetry. For 107 bulk crystals with that warning, the HSE06 gaps were within 0.1 eV of VASP's. Its effect on the slabs is untested.", "warnings": ["Nothing tests how far the two crystals would react in time, or whether this interface could be grown. Other faces, endings or oxygen contents can give very different values."], "substrate": {"formula": "LaScO3", "space_group": "Pnma", "lattice_lengths_A": [5.786, 8.083, 5.672], "face": "(100)", "cells_in_the_ending": 1, "outer_planes_before_relaxing": "O₂, LaSc₂O at 1.1 Å, LaO at 1.4 Å, O₂ at 2.4 Å", "on_the_relaxed_bare_face": "each element's outermost atom lies at a depth of 0.0 Å for O, 0.7 Å for La and 0.9 Å for Sc", "hse06_gap_eV": 5.84, "r2scan_rvv10_gap_without_spin_orbit_coupling_eV": 4.51, "spin_orbit_coupling_included": true, "bare_ionisation_energy_eV": 6.97, "bare_electron_affinity_eV": 1.13}, "film": {"formula": "CdSiAs2", "space_group": "I-42d", "lattice_lengths_A": [5.9, 5.9, 10.918], "face": "(110)", "cells_in_the_ending": 1, "outer_planes_before_relaxing": "CdSiAs, As at 0.3 Å, CdSiAs at 2.2 Å, As at 2.4 Å", "on_the_relaxed_bare_face": "each element's outermost atom lies at a depth of 0.0 Å for As, 0.9 Å for Cd and 1.0 Å for Si", "note": "The lattice lengths are the unstrained crystal's, and the bare levels the strained film's.", "hse06_gap_eV": 1.45, "r2scan_rvv10_gap_without_spin_orbit_coupling_eV": 1.13, "spin_orbit_coupling_included": true, "bare_ionisation_energy_eV": 5.32, "bare_electron_affinity_eV": 3.87}, "fit": "2 cells of CdSiAs₂(110) on 2 of LaScO₃(100), with [1-10] along [010], in 91.7 Å² and 228 atoms; the film is strained by +3.9% and −3.1% in the plane and −0.8% along its normal", "values": {"valence_offset_eV": 3.05, "conduction_offset_eV": -1.34, "work_of_separation_J_per_m2": 1.44, "shortest_distance_across_A": 1.67, "interface_dipole_eV": 1.41, "alignment": "straddling (type I), with the lower conduction edge in CdSiAs₂ and the higher valence edge in CdSiAs₂"}, "standard_errors": {}, "definitions": {"valence_offset_eV": "The film's valence edge less the substrate's.", "conduction_offset_eV": "The film's conduction edge less the substrate's.", "work_of_separation_J_per_m2": "The energy to part the interface into two relaxed slabs, with the film still strained.", "shortest_distance_across_A": "The shortest distance between an atom of the substrate and one of the film.", "interface_dipole_eV": "How far joining raises the film's levels against the substrate's, from where a common vacuum level puts them."}, "search": ["the learned potential PET-MAD, with D3's dispersion, relaxed 32 placings, and has a work of separation of 1.53 J/m² for this one", "LaScO₃ ends, before relaxing and in one cell of its face, in O₂, LaSc₂O at 1.1 Å, LaO at 1.4 Å, O₂ at 2.4 Å", "CdSiAs₂ ends, before relaxing and in one cell of its face, in CdSiAs, As at 0.3 Å, CdSiAs at 2.2 Å, As at 2.4 Å"], "other_endings": [], "bonding": "shortest distance across 1.67 Å (Si–O, the film's atom first); contacts within 1.17 times their covalent radii and 0.7 Å of both atoms' shortest: Si–O 2.2 per nm² at 1.67–1.68 Å, Cd–O 2.2 per nm² at 2.27–2.28 Å, As–La 4.4 per nm² at 2.99–3.27 Å, As–Sc 2.2 per nm² at 3.16–3.23 Å", "structure": {"cell_A": [[0.0, 8.083, 0.0], [-11.345, 0.0, 0.0], [0.0, 0.0, 56.0]], "symbols": "O O La O Sc Sc O La O O O O La O Sc Sc O La O O O O La O Sc Sc O La O O O O La O Sc Sc O La O O O O La O Sc Sc O La O O O O La O Sc Sc O La O O O O La O Sc Sc O La O O O O La O Sc Sc O La O O O O La O Sc Sc O La O O O O La O Sc Sc O La O O O O La O Sc Sc O La O O O O La O Sc Sc O La O O O O La O Sc Sc O La O O O O La O Sc Sc O La O O As Cd Si As As Cd Si As As Cd Si As As Cd Si As As Cd Si As As Cd Si As As Cd Si As As Cd Si As As Cd Si As As Cd Si As As Cd Si As As Cd Si As As Cd Si As As Cd Si As As Cd Si As As Cd Si As As Cd Si As As Cd Si As As Cd Si As As Cd Si As As Cd Si As As Cd Si As", "substrate_atoms": 140, "positions_from_the_learned_potential_A": [[-1.95, 3.93, 7.0], [-1.95, 0.12, 7.01], [-2.72, 6.07, 7.72], [-5.17, 2.02, 7.64], [-5.84, 0.1, 7.94], [-5.84, 3.95, 7.94], [-0.4, 6.06, 8.02], [-2.87, 2.03, 8.03], [-4.04, 4.44, 9.04], [-4.04, 7.68, 9.04], [-1.12, 3.64, 9.66], [-1.11, 0.4, 9.66], [-5.57, 6.06, 10.48], [-3.4, 2.02, 10.56], [-2.86, 0.01, 10.75], [-2.86, 4.03, 10.75], [-2.3, 6.06, 10.88], [-0.05, 2.02, 11.06], [-4.52, 4.47, 11.94], [-4.52, 7.66, 11.94], [-1.68, 3.61, 12.48], [-1.68, 0.43, 12.48], [-2.9, 6.06, 13.4], [-5.11, 2.02, 13.47], [-5.67, 0.0, 13.66], [-5.67, 4.04, 13.66], [-0.56, 6.06, 13.84], [-2.77, 2.02, 13.91], [-3.99, 4.47, 14.84], [-3.99, 7.66, 14.84], [-1.16, 3.61, 15.37], [-1.16, 0.43, 15.37], [-5.61, 6.06, 16.3], [-3.4, 2.02, 16.36], [-2.84, 0.0, 16.55], [-2.84, 4.04, 16.55], [-2.27, 6.06, 16.74], [-0.06, 2.02, 16.8], [-4.52, 4.47, 17.73], [-4.52, 7.66, 17.73], [-1.68, 3.61, 18.26], [-1.68, 0.43, 18.26], [-2.9, 6.06, 19.19], [-5.11, 2.02, 19.25], [-5.67, 0.0, 19.44], [-5.67, 4.04, 19.44], [-0.56, 6.06, 19.63], [-2.77, 2.02, 19.7], [-3.99, 4.47, 20.62], [-3.99, 7.66, 20.62], [-1.16, 3.63, 21.15], [-1.17, 0.45, 21.13], [-5.63, 6.08, 22.15], [-3.33, 2.03, 22.23], [-2.83, 8.07, 22.27], [-2.82, 4.06, 22.3], [-2.32, 6.07, 22.46], [-0.06, 2.05, 22.54], [-4.47, 4.43, 23.53], [-4.55, 7.77, 23.43], [-1.73, 3.7, 24.08], [-1.69, 0.3, 24.05], [-2.84, 6.11, 24.9], [-5.22, 2.05, 24.85], [-5.65, 8.05, 25.21], [-5.61, 4.09, 25.13], [-0.4, 6.07, 24.76], [-2.94, 1.95, 25.16], [-3.9, 4.12, 26.42], [-3.84, 7.92, 26.07], [-7.63, 3.93, 7.0], [-7.63, 0.12, 7.01], [-8.39, 6.07, 7.72], [-10.84, 2.02, 7.64], [-0.17, 0.1, 7.94], [-0.17, 3.95, 7.94], [-6.07, 6.06, 8.02], [-8.54, 2.03, 8.03], [-9.71, 4.44, 9.04], [-9.71, 7.68, 9.04], [-6.79, 3.64, 9.66], [-6.79, 0.4, 9.66], [-11.25, 6.06, 10.48], [-9.07, 2.02, 10.56], [-8.54, 0.01, 10.75], [-8.54, 4.03, 10.75], [-7.97, 6.06, 10.88], [-5.73, 2.02, 11.06], [-10.19, 4.47, 11.94], [-10.19, 7.66, 11.94], [-7.35, 3.61, 12.48], [-7.35, 0.43, 12.48], [-8.57, 6.06, 13.4], [-10.78, 2.02, 13.47], [0.0, 0.0, 13.66], [0.0, 4.04, 13.66], [-6.24, 6.06, 13.84], [-8.45, 2.02, 13.91], [-9.67, 4.47, 14.84], [-9.67, 7.66, 14.84], [-6.83, 3.61, 15.37], [-6.83, 0.43, 15.37], [-11.28, 6.06, 16.3], [-9.07, 2.02, 16.36], [-8.51, 0.0, 16.55], [-8.51, 4.04, 16.55], [-7.94, 6.06, 16.74], [-5.73, 2.02, 16.8], [-10.19, 4.47, 17.73], [-10.19, 7.66, 17.73], [-7.35, 3.61, 18.26], [-7.35, 0.43, 18.26], [-8.57, 6.06, 19.19], [-10.78, 2.02, 19.25], [0.0, 0.0, 19.44], [0.0, 4.04, 19.44], [-6.24, 6.06, 19.63], [-8.45, 2.02, 19.7], [-9.67, 4.47, 20.62], [-9.67, 7.66, 20.62], [-6.84, 3.6, 21.13], [-6.83, 0.39, 21.14], [-11.3, 6.04, 22.18], [-9.0, 2.02, 22.21], [-8.49, 8.06, 22.29], [-8.51, 4.06, 22.27], [-8.01, 6.06, 22.51], [-5.72, 1.98, 22.52], [-10.22, 4.27, 23.42], [-10.13, 7.81, 23.54], [-7.34, 3.72, 24.05], [-7.35, 0.37, 24.04], [-8.47, 6.0, 24.94], [-11.03, 2.0, 24.95], [-11.29, 8.0, 25.13], [-11.33, 4.12, 25.22], [-6.11, 6.05, 24.96], [-8.7, 2.07, 25.04], [-9.5, 4.21, 26.05], [-9.56, 7.88, 26.4], [-7.26, 2.1, 49.0], [-8.43, 8.06, 48.06], [-8.31, 3.82, 48.03], [-7.11, 5.79, 48.48], [-4.51, 7.97, 46.63], [-6.1, 2.02, 46.55], [-0.24, 2.01, 46.46], [-10.23, 0.09, 46.2], [-7.33, 6.19, 44.53], [-8.81, 4.04, 44.35], [-8.79, 8.03, 44.34], [-7.38, 1.84, 44.21], [-10.22, 7.89, 42.46], [-5.99, 6.03, 42.29], [-0.29, 6.02, 42.29], [-4.53, 0.12, 42.13], [-7.37, 2.14, 40.39], [-8.82, 8.05, 40.23], [-8.8, 4.0, 40.22], [-7.38, 5.87, 40.05], [-4.55, 7.89, 38.33], [-0.31, 6.03, 38.15], [-5.97, 6.02, 38.15], [-10.2, 0.12, 37.99], [-7.37, 6.18, 36.25], [-8.82, 4.01, 36.09], [-8.8, 8.04, 36.08], [-7.38, 1.83, 35.92], [-10.22, 7.89, 34.19], [-5.99, 6.03, 34.01], [-0.29, 6.02, 34.02], [-4.53, 0.12, 33.85], [-7.39, 2.12, 32.13], [-8.87, 8.05, 31.92], [-8.79, 4.01, 31.96], [-7.38, 5.9, 31.8], [-4.51, 7.91, 30.08], [-6.01, 1.97, 29.9], [-5.96, 6.04, 29.9], [-10.25, 0.11, 29.69], [-7.24, 6.26, 27.95], [-8.53, 3.94, 28.07], [-8.76, 0.01, 27.86], [-7.15, 1.69, 27.58], [-1.59, 6.14, 49.0], [-2.75, 4.02, 48.06], [-2.64, 7.86, 48.03], [-1.44, 1.75, 48.48], [-10.18, 3.93, 46.63], [-0.42, 6.06, 46.55], [-5.91, 6.05, 46.46], [-4.56, 4.13, 46.2], [-1.65, 2.15, 44.53], [-3.14, 0.0, 44.35], [-3.12, 3.99, 44.34], [-1.71, 5.88, 44.21], [-4.55, 3.85, 42.46], [-0.31, 1.99, 42.29], [-5.97, 1.98, 42.29], [-10.2, 4.16, 42.13], [-1.7, 6.18, 40.39], [-3.15, 4.01, 40.23], [-3.13, 8.04, 40.22], [-1.71, 1.83, 40.05], [-10.22, 3.85, 38.33], [-5.99, 1.99, 38.15], [-0.29, 1.98, 38.15], [-4.53, 4.16, 37.99], [-1.7, 2.14, 36.25], [-3.15, 8.05, 36.09], [-3.13, 4.0, 36.08], [-1.71, 5.87, 35.92], [-4.55, 3.85, 34.19], [-0.31, 1.99, 34.01], [-5.97, 1.98, 34.02], [-10.2, 4.16, 33.85], [-1.73, 6.17, 32.15], [-3.2, 4.0, 31.92], [-3.12, 8.06, 31.96], [-1.69, 1.86, 31.78], [-10.19, 3.88, 30.07], [-0.34, 6.03, 29.96], [-0.29, 2.0, 29.86], [-4.59, 4.15, 29.7], [-1.62, 2.24, 27.92], [-2.85, 7.91, 28.09], [-3.09, 4.19, 27.87], [-1.4, 5.73, 27.63]], "relaxed_positions_A": [[-1.95, 3.93, 7.0], [-1.95, 0.12, 7.01], [-2.72, 6.07, 7.72], [-5.17, 2.02, 7.64], [-5.84, 0.1, 7.94], [-5.84, 3.95, 7.94], [-0.4, 6.06, 8.02], [-2.87, 2.03, 8.03], [-4.04, 4.44, 9.04], [-4.04, 7.68, 9.04], [-1.12, 3.64, 9.66], [-1.11, 0.4, 9.66], [-5.57, 6.06, 10.48], [-3.4, 2.02, 10.56], [-2.86, 0.01, 10.75], [-2.86, 4.03, 10.75], [-2.3, 6.06, 10.88], [-0.05, 2.02, 11.06], [-4.52, 4.47, 11.94], [-4.52, 7.66, 11.94], [-1.68, 3.61, 12.48], [-1.68, 0.43, 12.48], [-2.9, 6.06, 13.4], [-5.11, 2.02, 13.47], [-5.67, 0.0, 13.66], [-5.67, 4.04, 13.66], [-0.56, 6.06, 13.84], [-2.77, 2.02, 13.91], [-3.99, 4.47, 14.84], [-3.99, 7.66, 14.84], [-1.16, 3.61, 15.37], [-1.16, 0.43, 15.37], [-5.61, 6.06, 16.3], [-3.4, 2.02, 16.36], [-2.84, 0.0, 16.55], [-2.84, 4.04, 16.55], [-2.27, 6.06, 16.74], [-0.06, 2.02, 16.8], [-4.52, 4.47, 17.73], [-4.52, 7.66, 17.73], [-1.68, 3.61, 18.26], [-1.68, 0.43, 18.26], [-2.9, 6.06, 19.19], [-5.11, 2.02, 19.25], [-5.67, 0.0, 19.44], [-5.67, 4.04, 19.44], [-0.56, 6.06, 19.63], [-2.77, 2.02, 19.7], [-3.99, 4.47, 20.62], [-3.99, 7.66, 20.62], [-1.16, 3.63, 21.15], [-1.16, 0.44, 21.14], [-5.63, 6.08, 22.17], [-3.33, 2.02, 22.22], [-2.83, 8.07, 22.28], [-2.82, 4.06, 22.31], [-2.33, 6.07, 22.45], [-0.06, 2.05, 22.56], [-4.47, 4.4, 23.53], [-4.54, 7.78, 23.43], [-1.72, 3.7, 24.07], [-1.69, 0.29, 24.07], [-2.85, 6.12, 24.9], [-5.23, 2.05, 24.87], [-5.66, 8.06, 25.25], [-5.62, 4.09, 25.15], [-0.39, 6.07, 24.74], [-2.95, 1.95, 25.18], [-3.9, 4.13, 26.42], [-3.84, 7.92, 26.07], [-7.63, 3.93, 7.0], [-7.63, 0.12, 7.01], [-8.39, 6.07, 7.72], [-10.84, 2.02, 7.64], [-0.17, 0.1, 7.94], [-0.17, 3.95, 7.94], [-6.07, 6.06, 8.02], [-8.54, 2.03, 8.03], [-9.71, 4.44, 9.04], [-9.71, 7.68, 9.04], [-6.79, 3.64, 9.66], [-6.79, 0.4, 9.66], [-11.25, 6.06, 10.48], [-9.07, 2.02, 10.56], [-8.54, 0.01, 10.75], [-8.54, 4.03, 10.75], [-7.97, 6.06, 10.88], [-5.73, 2.02, 11.06], [-10.19, 4.47, 11.94], [-10.19, 7.66, 11.94], [-7.35, 3.61, 12.48], [-7.35, 0.43, 12.48], [-8.57, 6.06, 13.4], [-10.78, 2.02, 13.47], [0.0, 0.0, 13.66], [0.0, 4.04, 13.66], [-6.24, 6.06, 13.84], [-8.45, 2.02, 13.91], [-9.67, 4.47, 14.84], [-9.67, 7.66, 14.84], [-6.83, 3.61, 15.37], [-6.83, 0.43, 15.37], [-11.28, 6.06, 16.3], [-9.07, 2.02, 16.36], [-8.51, 0.0, 16.55], [-8.51, 4.04, 16.55], [-7.94, 6.06, 16.74], [-5.73, 2.02, 16.8], [-10.19, 4.47, 17.73], [-10.19, 7.66, 17.73], [-7.35, 3.61, 18.26], [-7.35, 0.43, 18.26], [-8.57, 6.06, 19.19], [-10.78, 2.02, 19.25], [0.0, 0.0, 19.44], [0.0, 4.04, 19.44], [-6.24, 6.06, 19.63], [-8.45, 2.02, 19.7], [-9.67, 4.47, 20.62], [-9.67, 7.66, 20.62], [-6.83, 3.61, 21.13], [-6.83, 0.4, 21.13], [-11.29, 6.05, 22.19], [-9.0, 2.02, 22.2], [-8.49, 8.07, 22.3], [-8.51, 4.05, 22.27], [-8.03, 6.06, 22.49], [-5.71, 1.98, 22.54], [-10.21, 4.26, 23.44], [-10.13, 7.83, 23.55], [-7.34, 3.72, 24.05], [-7.35, 0.37, 24.03], [-8.48, 6.0, 24.94], [-11.05, 1.99, 24.97], [-11.3, 8.0, 25.16], [-11.35, 4.12, 25.26], [-6.11, 6.05, 24.93], [-8.72, 2.07, 25.06], [-9.51, 4.22, 26.06], [-9.55, 7.89, 26.41], [-7.24, 2.12, 49.01], [-8.4, 8.08, 48.07], [-8.29, 3.83, 48.04], [-7.09, 5.8, 48.49], [-4.49, 7.98, 46.64], [-6.07, 2.03, 46.56], [-0.21, 2.03, 46.47], [-10.21, 0.1, 46.21], [-7.31, 6.2, 44.54], [-8.79, 4.06, 44.37], [-8.77, 8.05, 44.35], [-7.36, 1.86, 44.22], [-10.2, 7.91, 42.48], [-5.97, 6.05, 42.3], [-0.27, 6.04, 42.3], [-4.51, 0.13, 42.14], [-7.35, 2.15, 40.4], [-8.8, 8.06, 40.25], [-8.78, 4.02, 40.23], [-7.36, 5.88, 40.07], [-4.52, 7.91, 38.34], [-0.29, 6.05, 38.16], [-5.95, 6.04, 38.17], [-10.18, 0.13, 38.0], [-7.35, 6.19, 36.26], [-8.8, 4.02, 36.11], [-8.78, 8.06, 36.1], [-7.36, 1.84, 35.93], [-10.2, 7.91, 34.2], [-5.97, 6.05, 34.03], [-0.27, 6.04, 34.03], [-4.51, 0.13, 33.87], [-7.35, 2.15, 32.13], [-8.84, 8.07, 31.94], [-8.77, 4.02, 31.98], [-7.36, 5.91, 31.8], [-4.48, 7.92, 30.07], [-5.98, 1.98, 29.9], [-5.93, 6.06, 29.9], [-10.22, 0.12, 29.7], [-7.19, 6.29, 27.93], [-8.47, 3.95, 28.07], [-8.74, 0.02, 27.86], [-7.12, 1.68, 27.57], [-1.57, 6.16, 49.01], [-2.73, 4.04, 48.07], [-2.61, 7.87, 48.04], [-1.42, 1.76, 48.49], [-10.16, 3.94, 46.64], [-0.4, 6.07, 46.56], [-5.89, 6.07, 46.47], [-4.54, 4.14, 46.21], [-1.63, 2.16, 44.54], [-3.12, 0.02, 44.37], [-3.1, 4.0, 44.35], [-1.68, 5.9, 44.22], [-4.52, 3.87, 42.48], [-0.29, 2.0, 42.3], [-5.95, 1.99, 42.3], [-10.18, 4.17, 42.14], [-1.68, 6.19, 40.4], [-3.13, 4.02, 40.25], [-3.11, 8.06, 40.23], [-1.69, 1.84, 40.07], [-10.2, 3.87, 38.34], [-5.97, 2.0, 38.16], [-0.27, 1.99, 38.17], [-4.51, 4.17, 38.0], [-1.68, 2.15, 36.26], [-3.13, 8.06, 36.11], [-3.11, 4.02, 36.1], [-1.69, 5.88, 35.93], [-4.52, 3.87, 34.2], [-0.29, 2.0, 34.03], [-5.95, 1.99, 34.03], [-10.18, 4.17, 33.87], [-1.7, 6.19, 32.15], [-3.16, 4.01, 31.94], [-3.1, 8.08, 31.98], [-1.67, 1.87, 31.78], [-10.15, 3.88, 30.07], [-0.29, 6.03, 29.97], [-0.26, 2.01, 29.87], [-4.56, 4.16, 29.71], [-1.57, 2.27, 27.9], [-2.78, 7.92, 28.08], [-3.08, 4.19, 27.88], [-1.37, 5.72, 27.62]], "largest_force_eV_per_A": 0.011}, "run_times": ["structure search with the learned potential PET-MAD and D3 (228 atoms): 591 s on 16 vCPUs (AMD EPYC).", "r²SCAN+rVV10 potentials and edges of a bulk crystal in our DFT code, 2 runs (8 to 20 atoms): 9 to 11 s each on 16 vCPUs (AMD EPYC, Intel Xeon).", "HSE06 band edges of a bulk crystal in our DFT code (20 atoms): 10 s on 60 vCPUs (AMD EPYC).", "HSE06 band edges of a bulk crystal in our DFT code (8 atoms): 12 s on 16 vCPUs (AMD EPYC).", "r²SCAN+rVV10 relaxation of a slab in our DFT code, 3 runs (88 to 228 atoms): 88 to 1,060 s each on 16 vCPUs (AMD EPYC, Intel Xeon).", "r²SCAN+rVV10 single point of a slab in our DFT code, 3 runs (88 to 228 atoms): 109 to 690 s each on 16 vCPUs (Intel Xeon)."]}